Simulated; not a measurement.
{"formula": "Zr3Ag2", "space_group": "I4/mmm", "property": "orbital make-up of the electronic states", "method": {"name": "r²SCAN, with Löwdin's projections of the states", "program": "our DFT code", "known_error": "In our tests on 61 crystals, our DFT code and VASP agreed within 0.05 eV on a centre and 1 point on a share nine times in ten, but another choice of orbitals often changes a share by 10 to 60% of itself, and typically moves a centre by 0.1 eV, or by 0.3 for an early metal's d and 0.7 for a metal's p."}, "notes": ["Our DFT code projects the states on free atoms' orbitals, made orthogonal by Löwdin's method, and our own script averages over energy, so counts and shares are approximate.", "A shell's centre is the mean energy of the middle 80% of its filled states, over all its element's atoms, and its marks are the means around their 10% and 90% points. Its count includes its share of the bonds, so a formally empty shell has one too.", "Energies are from the Fermi level, and states are counted down to −12 eV, or −17 for Zr 4d. A shell may have gaps between its marks, so its centre is a mean and needn't be a level. Weight in a distant band can pull a mark far out, and the centre too.", "Densities of states are of both spins, and are converged to about 5%, except beside narrow peaks and in dips. Those at the Fermi level are averaged over about 0.1 eV, so beside a steep edge they take in its tail.", "The rest of the states lies in shells that aren't named, such as most elements' outer s, or in no orbital, as between the atoms. Most metals' empty p shells aren't projected on, so their neighbours' counts and shares take in part of that weight."], "values": {"filled_shells": {"Zr 4d": {"electrons_per_atom": 3.1, "centre_eV": -1.39, "lower_mark_eV": -3.7, "upper_mark_eV": -0.3}, "Ag 4d": {"electrons_per_atom": 9.7, "centre_eV": -5.36, "lower_mark_eV": -6.3, "upper_mark_eV": -4.4}}, "states_at_the_fermi_level_per_eV_per_atom": 0.88, "mean_states_per_eV_per_atom_in_ranges_from_the_fermi_level": {"−1.5 to 0 eV": 0.89, "−0.3 to 0 eV": 0.79, "0 to 0.3 eV": 0.88, "0 to 1.5 eV": 0.8}, "shares_at_the_fermi_level_percent": {"Zr 4d": 76, "Ag 4d": 2, "the rest": 22}, "states_at_the_fermi_level_per_eV_per_atom_of_its_element": {"Zr 4d": 1.11, "Ag 4d": 0.041}}, "structure": {"cell": {"a": 3.435, "c": 17.472}, "sites": [["Zr", "2a", 0, 0, 0], ["Zr", "4e", 0, 0, 0.3877], ["Ag", "4e", 0, 0, 0.2069]], "relaxed_in": "r²SCAN", "starting_structure": "a guess, made by putting other elements into a known structure and scaling its cell"}, "ground_state": {"method": "r²SCAN", "program": "our DFT code", "energy_above_hull_meV_per_atom": 44, "magnetic_order": "none"}, "notes_on_the_results": {"notes": ["Within 1.5 eV of the Fermi level the density of states, per eV and atom and averaged over about 0.1 eV, is highest (1.18) at −1.35 eV. It stays above half of that from −2.33 to −0.93 eV, which reaches beyond those 1.5 eV. Within 1.5 eV of the Fermi level it is lowest (0.55) at −0.85 eV."]}, "run_times": {"this_property": ["Our DFT code, r²SCAN single point with density of states (5 atoms, 11×11×11 k-mesh, 19×19×19 k-mesh for the density of states): 14 s on 16 vCPUs (AMD EPYC)."]}}